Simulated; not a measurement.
{"material": "amorphous Si₄₅Mg₄₄Ta₆La₅ oxide", "family": "silicate, aluminate and oxynitride glasses", "design": {"Al": 0, "Mg": 44, "Sr": 0, "La": 5, "Y": 0, "Sc": 0, "Ta": 6, "Ti": 0, "nitrogen": 0}, "nominal_atomic_percent": {"Si": 17.54, "Mg": 17.15, "Ta": 2.34, "La": 1.95, "O": 61.01}, "method": "One small cell of this glass, which a learned potential quenched from the melt. r²SCAN in the DFT code relaxed the atoms without spin, in a cell whose volume the potential had set, and HSE06 was run on the result. A gap lies between a cell's highest filled and lowest empty levels at Γ, so tail and defect states count. The formation energy is from the elements' crystals and O₂ and N₂ molecules, with no correction. The quench is many orders of magnitude faster than any real melt's, and the glass has no hydrogen or pores, so a deposited film may be denser or lighter. This composition may crystallise or unmix when it is really melted.", "check_against_measurements": "None of these values has been checked against measurements.", "atoms_in_the_cell": {"La": 2, "Mg": 13, "O": 49, "Si": 14, "Ta": 2}, "shows_crystalline_order": false, "formation_energy_ev_per_atom": -3.009, "r2scan_gap_ev": 3.98, "hse06_gap_ev": 5.166, "relaxation": {"converged": true, "steps": 7, "energy_change_ev": -0.136, "largest_force_left_ev_per_angstrom": 0.047}, "structure_from_the_learned_potential": {"cubic_cell_side_angstrom": 10.153, "positions_angstrom": {"La": [[3.764, 2.412, 2.173], [2.579, 4.261, 6.28]], "Mg": [[6.645, 4.192, 7.009], [8.6, 8.605, 8.359], [1.072, 2.509, 9.724], [9.418, 3.928, 7.227], [9.407, 5.031, 3.187], [6.194, 6.913, 6.047], [5.058, 10.04, 5.808], [5.519, 5.088, 9.523], [0.455, 9.533, 6.363], [5.999, 0.329, 9.884], [2.486, 0.272, 4.453], [8.068, 8.937, 3.522], [6.755, 6.927, 2.019]], "O": [[0.453, 3.338, 5.814], [2.038, 6.232, 9.826], [2.022, 0.563, 10.0], [2.005, 8.693, 5.286], [9.797, 7.635, 6.938], [2.299, 2.681, 4.234], [4.459, 0.253, 3.977], [4.491, 1.323, 9.019], [0.323, 6.018, 1.582], [5.833, 6.619, 7.996], [6.263, 8.644, 2.944], [6.919, 8.797, 9.296], [1.636, 3.753, 0.956], [2.898, 5.695, 2.059], [8.229, 5.502, 6.676], [2.685, 6.712, 6.986], [9.755, 7.47, 9.584], [7.484, 5.182, 3.057], [5.886, 5.059, 5.349], [8.162, 2.698, 1.197], [2.469, 2.819, 8.33], [7.137, 4.104, 9.216], [4.628, 8.11, 5.775], [9.996, 6.065, 4.7], [2.233, 0.503, 2.484], [5.37, 3.427, 3.312], [9.847, 2.839, 3.287], [7.871, 7.708, 5.201], [8.589, 7.741, 1.935], [4.381, 8.728, 8.988], [3.105, 6.39, 4.508], [5.656, 6.795, 0.367], [0.851, 8.699, 1.325], [7.891, 2.634, 6.828], [9.09, 0.153, 7.477], [8.386, 0.605, 3.015], [0.042, 1.162, 1.17], [4.988, 0.284, 1.423], [7.471, 1.452, 9.124], [4.752, 3.79, 7.654], [4.343, 3.643, 0.067], [3.75, 8.22, 2.592], [5.223, 6.067, 3.039], [0.744, 5.205, 7.653], [6.524, 0.32, 6.879], [0.625, 0.807, 4.971], [9.534, 3.091, 9.067], [3.338, 0.442, 6.709], [1.623, 8.877, 8.111]], "Si": [[8.998, 6.65, 5.798], [0.707, 2.361, 4.577], [8.074, 2.909, 9.711], [9.057, 1.774, 2.222], [9.908, 7.517, 1.072], [1.297, 0.097, 1.271], [3.725, 6.664, 3.014], [3.098, 7.593, 5.658], [6.066, 4.794, 3.756], [7.772, 1.139, 7.437], [4.903, 9.449, 2.713], [5.707, 7.723, 9.179], [1.75, 5.333, 1.006], [4.028, 2.893, 8.812]], "Ta": [[3.126, 10.052, 8.458], [1.147, 6.886, 8.257]]}}, "structure_relaxed_by_dft": {"cubic_cell_side_angstrom": 10.153, "positions_angstrom": {"La": [[3.776, 2.43, 2.164], [2.615, 4.235, 6.249]], "Mg": [[6.654, 4.18, 6.987], [8.636, 8.607, 8.354], [1.078, 2.518, 9.722], [9.413, 3.913, 7.21], [9.386, 5.008, 3.205], [6.194, 6.933, 6.045], [5.048, 10.066, 5.807], [5.537, 5.069, 9.516], [0.491, 9.567, 6.386], [6.023, 0.332, 9.898], [2.443, 0.206, 4.354], [8.055, 8.953, 3.53], [6.746, 6.916, 2.034]], "O": [[0.476, 3.336, 5.812], [2.022, 6.209, 9.818], [2.019, 0.614, 9.994], [2.006, 8.696, 5.309], [9.836, 7.614, 6.944], [2.309, 2.685, 4.228], [4.423, 0.249, 3.977], [4.49, 1.323, 9.048], [0.304, 6.014, 1.582], [5.854, 6.616, 7.996], [6.248, 8.626, 2.988], [6.944, 8.787, 9.3], [1.627, 3.749, 0.969], [2.879, 5.696, 2.072], [8.241, 5.496, 6.663], [2.687, 6.716, 7.0], [9.746, 7.43, 9.578], [7.467, 5.185, 3.077], [5.882, 5.088, 5.359], [8.166, 2.729, 1.199], [2.478, 2.844, 8.336], [7.154, 4.109, 9.204], [4.628, 8.122, 5.784], [9.985, 6.073, 4.677], [2.19, 0.532, 2.448], [5.353, 3.43, 3.358], [9.849, 2.838, 3.286], [7.892, 7.723, 5.226], [8.569, 7.738, 1.928], [4.408, 8.712, 9.005], [3.088, 6.397, 4.526], [5.677, 6.781, 0.366], [0.804, 8.727, 1.301], [7.907, 2.627, 6.801], [9.089, 0.158, 7.458], [8.367, 0.609, 2.989], [0.018, 1.187, 1.133], [4.999, 0.261, 1.429], [7.474, 1.463, 9.117], [4.767, 3.763, 7.647], [4.347, 3.648, 0.065], [3.732, 8.226, 2.612], [5.204, 6.071, 3.048], [0.745, 5.195, 7.656], [6.519, 0.323, 6.88], [0.619, 0.799, 4.942], [9.551, 3.089, 9.051], [3.343, 0.414, 6.776], [1.628, 8.897, 8.136]], "Si": [[9.005, 6.642, 5.794], [0.722, 2.359, 4.565], [8.092, 2.915, 9.706], [9.052, 1.781, 2.212], [9.885, 7.516, 1.065], [1.268, 0.124, 1.236], [3.708, 6.668, 3.03], [3.106, 7.601, 5.67], [6.046, 4.805, 3.772], [7.77, 1.143, 7.421], [4.897, 9.444, 2.726], [5.752, 7.699, 9.185], [1.73, 5.329, 1.01], [4.038, 2.893, 8.816]], "Ta": [[3.154, 10.02, 8.502], [1.146, 6.867, 8.239]]}}, "run_times": ["a learned potential's quench at 7 K/ps in LAMMPS, 4 melts to a run, 4 runs (400 to 403 atoms): 3,903 to 4,149 s each on 4 vCPUs (AMD EPYC).", "a learned potential's quench of 6 small cells in LAMMPS (82 atoms): 211 s on 4 vCPUs (AMD EPYC).", "r²SCAN relaxation, 6 runs (79 to 82 atoms): 34 to 88 s each on 16 vCPUs (Intel Xeon).", "r²SCAN single point, 6 runs (79 to 82 atoms): 7 to 18 s each on 16 vCPUs (Intel Xeon).", "HSE06 single point, 6 runs (79 to 82 atoms): 14 to 26 s each on 16 vCPUs (AMD EPYC, Intel Xeon)."]}